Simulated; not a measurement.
{"subject": "Diffusion of Ru along the coincidence interface of Rh(111) with O-terminated α-quartz SiO2(0001)", "series": ["Solutes and the host's own atoms diffusing along the coincidence interface of Rh(111) with O-terminated α-quartz SiO2(0001), in which the moving element changes", "Diffusion of Ru along interfaces of Rh (fcc), in which the liner or cap changes"], "method": "Plane-wave PAW r²SCAN, at a cutoff of 540 eV, with no spin–orbit coupling, zero-point energy, tunnelling or entropy. The periodic cell has 160 sites and one defect, 9.7 Å from its images. Its size is fixed, as are the atoms at its second interface, 14.8 Å away through the Rh and 11.1 Å on the other side. The perfect crystal's cell has 108 sites, and meshes that are about as dense. A learned potential proposed the defect's forms and the hops between them, some of several atoms at once, from 4.5 Å into the Rh, where heights are negative, to 1.0 Å beyond the interface. The guest wasn't tried on the sites of the SiO2 or inside that, where it may lie lower. An optimiser of ours then relaxed on r²SCAN's forces the forms that might be lowest, and the forms and saddles of the lowest routes, aiming at 0.03 eV/Å, on 6 k-points and with a Gaussian smearing of 0.25 eV. Those runs had no spin. It passed by those of the host's hops that the potential, corrected by the case's DFT results, put about 0.3 eV or more under their route's top. For some lesser hop it found only a path that stays under the route's top, and no saddle. Hops in which atoms pass from site to site in a ring round the cell were left out. Each relaxed hop was traced from end to end, in steps that move no atom by more than about 1 Å, so a short one may have no points but its ends and its top. No frequencies were calculated. Each energy is a single point on 28 k-points, with a search for lower electronic states, extrapolated from a smearing of 0.15 eV. There the program solves a few k-points and interpolates to the rest, and the search's trials take a coarser mesh. The other methods are such single points on r²SCAN's deciding structures, on 28 k-points, scaled to their own volume of Rh: PBEsol (510 eV, lengths × 0.9943) and RPBE (510 eV, lengths × 1.0142). Lengths, charges and moments are r²SCAN's. A route is a chain of hops that carries Ru on without end, at least partly along the named direction, and its migration barrier is its highest point over that defect's lowest form. A guest and its vacancy or extra atom travel together, within about half the cell's width, so routes on which they part are left out. Each activation energy counts from the lowest state in its own cell, so where the interface binds the mover it can have a higher one than the crystal and still carry more. An activation energy adds the cost of forming that defect from the lowest state of Ru in the same cell, with the host's atoms taken from or given to the perfect crystal.", "known_errors": "In random cases without a gap, a second search, twice as hard and on another potential, changed the easiest direction's value by 0.03 eV on average (2% of the mean value), and by over 0.1 eV in 4 of 32, and the other direction's by 0.02 eV on average (1% of the mean value), and by over 0.1 eV in 3 of 32. In tests, mostly of metals' grain boundaries, a new search in a cell of about twice the area changed the easiest direction's value by 0.15 eV on average (8% of the mean value), and by over 0.1 eV in 7 of 12, and the other direction's by 0.13 eV on average (6% of the mean value), and by over 0.1 eV in 3 of 11. One ordered boundary or interface at 0 K isn't a real one, which is more disordered and has many routes.", "lab_check": "This sort missed its lab check, of activation energies along wires' interfaces. Differences between liners or caps were off by 0.39 eV, or 128% of their measured size. Real liners and caps are often amorphous, and ours are crystals.", "clean_interface": {"method": "r²SCAN", "surface_cells_of_wire_and_partner": [13, 4], "angle_between_their_shortest_lattice_vectors_deg": 13.9, "wire_strain_percent": 0, "partner_principal_strains_percent": [-1.5, -1.5], "wire_thickness_A": 14.8, "partner_thickness_A": 11.1, "wire_atoms_in_a_full_layer": 13, "wire_atoms_added_at_the_interface": 1, "wires_outer_layers": [{"atoms": 1, "spacing_from_the_partners_first_layer_A": -0.61}, {"atoms": 13, "spacing_from_the_partners_first_layer_A": 1.71}], "pairs_across_the_interface": {"Rh-O": {"shortest_A": 1.97, "within_2.5_A": {"pairs_per_nm2": 20.9, "mean_A": 2.13}}, "Rh-Si": {"shortest_A": 2.73, "within_3.04_A": {"pairs_per_nm2": 3.7, "mean_A": 2.9}}}, "work_of_parting_one_layer_within_the_wire_J_m2": 4.72, "found_by": "learned potentials' searches over translations and the number of the wire's atoms, with the lowest forms relaxed in r²SCAN. The orientation and termination were chosen, and the interface was kept sharp."}, "doubts": ["Some of these results are doubtful; see the notes after them."], "in_the_perfect_crystal": [{"defect": "Ru on a site", "searched": {"PET-MAD": {"starts": 5, "forms": 1}, "r²SCAN": {"forms": 1}}, "forms": [{"form": "A", "Ru": {"neighbours_A": {"Rh": [2.67, 2.67, 2.67, 2.67, 2.67, 2.67, 2.67, 2.67, 2.67, 2.67, 2.67, 2.67]}, "next_atom_beyond_those_A": 3.8, "Voronoi_volume_A3": 13.5, "from_the_nearest_Rh_site_A": 0.0, "Bader_charge_e": 0.25}, "over_the_lowest_form_eV": {"r²SCAN": 0.0}}], "lowest_form_over_the_lowest_state_of_Ru_here_eV": {"r²SCAN": 0.0, "PBEsol": 0.0, "RPBE": 0.0}}, {"defect": "Ru in place of Rh, with one Rh vacancy", "searched": {"PET-MAD": {"starts": 20, "forms": 5, "paths": 11}, "r²SCAN": {"forms": 5, "paths": 1}}, "forms": [{"form": "A", "Ru": {"neighbours_A": {"Rh": [2.66, 2.66, 2.66, 2.66, 2.67, 2.67, 2.68, 2.68, 2.68, 2.68, 2.69, 2.69]}, "next_atom_beyond_those_A": 3.79, "Voronoi_volume_A3": 13.6, "from_the_nearest_Rh_site_A": 0.02, "Bader_charge_e": 0.26}, "emptiest_Rh_site_before_it_was_emptied": {"neighbours_A": {"Rh": [2.69, 2.69, 2.69, 2.69, 2.69, 2.69, 2.69, 2.69, 2.69, 2.69, 2.69, 2.69]}, "next_atom_beyond_those_A": 3.8, "Voronoi_volume_A3": 13.7}, "nearest_atom_to_that_site_now_A": 2.64, "Ru_to_that_A": 5.35, "over_the_lowest_form_eV": {"r²SCAN": 0.0}}, {"form": "B", "Ru": {"neighbours_A": {"Rh": [2.66, 2.66, 2.66, 2.66, 2.67, 2.67, 2.67, 2.67, 2.69, 2.69, 2.69, 2.69]}, "next_atom_beyond_those_A": 3.8, "Voronoi_volume_A3": 13.5, "from_the_nearest_Rh_site_A": 0.02, "Bader_charge_e": 0.23}, "emptiest_Rh_site_before_it_was_emptied": {"neighbours_A": {"Rh": [2.69, 2.69, 2.69, 2.69, 2.69, 2.69, 2.69, 2.69, 2.69, 2.69, 2.69, 2.69]}, "next_atom_beyond_those_A": 3.8, "Voronoi_volume_A3": 13.7}, "nearest_atom_to_that_site_now_A": 2.64, "Ru_to_that_A": 3.78, "over_the_lowest_form_eV": {"r²SCAN": 0.02}}, {"form": "C", "Ru": {"neighbours_A": {"Rh": [2.67, 2.67, 2.67, 2.67, 2.67, 2.67, 2.67, 2.68, 2.68, 2.68, 2.69, 2.69]}, "next_atom_beyond_those_A": 3.8, "Voronoi_volume_A3": 13.5, "from_the_nearest_Rh_site_A": 0.0, "Bader_charge_e": 0.24}, "emptiest_Rh_site_before_it_was_emptied": {"neighbours_A": {"Rh": [2.69, 2.69, 2.69, 2.69, 2.69, 2.69, 2.69, 2.69, 2.69, 2.69, 2.69, 2.69]}, "next_atom_beyond_those_A": 3.8, "Voronoi_volume_A3": 13.7}, "nearest_atom_to_that_site_now_A": 2.64, "Ru_to_that_A": 4.65, "over_the_lowest_form_eV": {"r²SCAN": 0.05}}, {"form": "D", "Ru": {"neighbours_A": {"Rh": [2.63, 2.63, 2.64, 2.64, 2.66, 2.66, 2.66, 2.68, 2.68, 2.68, 2.68]}, "next_atom_beyond_those_A": 3.76, "Voronoi_volume_A3": 14.3, "from_the_nearest_Rh_site_A": 0.01, "Bader_charge_e": 0.25}, "emptiest_Rh_site_before_it_was_emptied": {"neighbours_A": {"Rh": [2.69, 2.69, 2.69, 2.69, 2.69, 2.69, 2.69, 2.69, 2.69, 2.69, 2.69, 2.69]}, "next_atom_beyond_those_A": 3.8, "Voronoi_volume_A3": 13.7}, "nearest_atom_to_that_site_now_A": 2.63, "Ru_to_that_A": 2.67, "over_the_lowest_form_eV": {"r²SCAN": 0.08}}], "lowest_form_over_the_lowest_state_of_Ru_here_eV": {"r²SCAN": 1.79, "PBEsol": 2.03, "RPBE": 1.68}, "main_hops": [{"hop": 1, "between_forms": ["D", "D"], "atoms_that_move_A": [["Ru", 2.66]], "Ru_at_the_top": {"neighbours_A": {"Rh": [2.44, 2.44, 2.44, 2.44, 2.88, 2.89, 2.9, 2.9]}, "next_atom_beyond_those_A": 3.53, "Voronoi_volume_A3": 17.0, "Bader_charge_e": 0.4, "moment_muB": 1.63}, "top_over_its_two_ends_eV": {"r²SCAN": [2.05, 2.05]}, "top_over_the_lowest_form_eV": {"r²SCAN": 2.12}}], "lowest_route_in_any_direction": {"hops_in_a_repeat": 4, "repeat_A": 2.69, "highest_hop": 1, "migration_barrier_eV": {"r²SCAN": 2.12, "PBEsol": 2.4, "RPBE": 2.08}}}, {"defect": "Ru as an interstitial, or on a site beside an interstitial Rh atom", "not_calculated": "The learned potential put this defect's forms, and any routes that it found, over 1 eV above another's."}], "at_the_interface": [{"defect": "Ru on a site", "searched": {"PET-MAD": {"starts": 42, "forms": 26}, "r²SCAN": {"forms": 3}}, "forms": [{"form": "A", "Ru": {"height_A": -0.94, "neighbours_A": {"O": [1.93]}, "next_atom_beyond_those_A": 2.58, "Voronoi_volume_A3": 12.4, "from_the_nearest_Rh_site_A": 0.07, "Bader_charge_e": 0.57}, "host_atoms_well_off_their_sites": 1, "over_the_lowest_form_eV": {"r²SCAN": 0.0}}, {"form": "B", "Ru": {"height_A": -0.74, "neighbours_A": {"O": [2.05, 2.08]}, "next_atom_beyond_those_A": 2.63, "Voronoi_volume_A3": 12.6, "from_the_nearest_Rh_site_A": 0.06, "Bader_charge_e": 0.65}, "over_the_lowest_form_eV": {"r²SCAN": 0.06}}], "lowest_form_over_the_lowest_state_of_Ru_here_eV": {"r²SCAN": 0.0, "PBEsol": 0.22, "RPBE": 0.38}}, {"defect": "Ru in place of Rh, with one Rh vacancy", "searched": {"PET-MAD": {"starts": 292, "forms": 320, "paths": 461}, "r²SCAN": {"forms": 25, "paths": 13, "further_tops_looked_at": 15}}, "forms": [{"form": "A", "Ru": {"height_A": -1.0, "neighbours_A": {"O": [1.94]}, "next_atom_beyond_those_A": 2.56, "Voronoi_volume_A3": 12.4, "from_the_nearest_Rh_site_A": 0.14, "Bader_charge_e": 0.56}, "emptiest_Rh_site_before_it_was_emptied": {"height_A": 1.38, "neighbours_A": {"O": [1.97, 2.06, 2.07, 2.1]}, "next_atom_beyond_those_A": 2.46, "Voronoi_volume_A3": 12.4}, "nearest_atom_to_that_site_now_A": 1.68, "Ru_to_that_A": 3.7, "host_atoms_well_off_their_sites": 1, "over_the_lowest_form_eV": {"r²SCAN": 0.0}}, {"form": "B", "Ru": {"height_A": -1.0, "neighbours_A": {"O": [1.95]}, "next_atom_beyond_those_A": 2.55, "Voronoi_volume_A3": 12.5, "from_the_nearest_Rh_site_A": 0.12, "Bader_charge_e": 0.53}, "emptiest_Rh_site_before_it_was_emptied": {"height_A": 1.38, "neighbours_A": {"O": [1.97, 2.06, 2.07, 2.1]}, "next_atom_beyond_those_A": 2.46, "Voronoi_volume_A3": 12.4}, "nearest_atom_to_that_site_now_A": 1.8, "Ru_to_that_A": 3.67, "over_the_lowest_form_eV": {"r²SCAN": 0.04}}, {"form": "C", "Ru": {"height_A": -1.03, "neighbours_A": {"O": [2.04]}, "next_atom_beyond_those_A": 2.52, "Voronoi_volume_A3": 12.9, "from_the_nearest_Rh_site_A": 0.09, "Bader_charge_e": 0.49}, "emptiest_Rh_site_before_it_was_emptied": {"height_A": 1.38, "neighbours_A": {"O": [1.97, 2.06, 2.07, 2.1]}, "next_atom_beyond_those_A": 2.46, "Voronoi_volume_A3": 12.4}, "nearest_atom_to_that_site_now_A": 1.92, "Ru_to_that_A": 3.35, "host_atoms_well_off_their_sites": 1, "over_the_lowest_form_eV": {"r²SCAN": 0.06}}, {"form": "D", "Ru": {"height_A": -1.05, "neighbours_A": {"Rh": [2.45, 2.56, 2.56, 2.56, 2.61, 2.62, 2.62, 2.67, 2.69], "O": [2.85]}, "next_atom_beyond_those_A": 3.15, "Voronoi_volume_A3": 14.4, "from_the_nearest_Rh_site_A": 0.01, "Bader_charge_e": 0.31}, "emptiest_Rh_site_before_it_was_emptied": {"height_A": -0.89, "neighbours_A": {"O": [2.19, 2.89], "Rh": [2.62, 2.62, 2.63, 2.66, 2.68, 2.73, 2.73, 2.77, 2.77], "Si": [2.95]}, "next_atom_beyond_those_A": 3.57, "Voronoi_volume_A3": 13.7}, "nearest_atom_to_that_site_now_A": 2.32, "Ru_to_that_A": 2.65, "host_atoms_well_off_their_sites": 1, "over_the_lowest_form_eV": {"r²SCAN": 0.99}}, {"form": "E", "Ru": {"height_A": -1.0, "neighbours_A": {"O": [2.08]}, "next_atom_beyond_those_A": 2.54, "Voronoi_volume_A3": 13.7, "from_the_nearest_Rh_site_A": 0.11, "Bader_charge_e": 0.48, "moment_muB": 0.74}, "emptiest_Rh_site_before_it_was_emptied": {"height_A": -1.06, "neighbours_A": {"Rh": [2.46, 2.57, 2.61, 2.62, 2.64, 2.64, 2.66, 2.66, 2.68, 2.75], "O": [2.82, 2.99, 3.19]}, "next_atom_beyond_those_A": 3.69, "Voronoi_volume_A3": 13.6}, "nearest_atom_to_that_site_now_A": 1.99, "Ru_to_that_A": 2.66, "host_atoms_well_off_their_sites": 1, "over_the_lowest_form_eV": {"r²SCAN": 1.05}}, {"form": "F", "Ru": {"height_A": -1.0, "neighbours_A": {"O": [2.23], "Rh": [2.55, 2.57, 2.58, 2.59, 2.61, 2.63, 2.7, 2.72]}, "next_atom_beyond_those_A": 3.1, "Voronoi_volume_A3": 15.0, "from_the_nearest_Rh_site_A": 0.16, "Bader_charge_e": 0.42}, "emptiest_Rh_site_before_it_was_emptied": {"height_A": -0.89, "neighbours_A": {"O": [2.19, 2.89], "Rh": [2.62, 2.62, 2.63, 2.66, 2.68, 2.73, 2.73, 2.77, 2.77], "Si": [2.95]}, "next_atom_beyond_those_A": 3.57, "Voronoi_volume_A3": 13.7}, "nearest_atom_to_that_site_now_A": 2.25, "Ru_to_that_A": 2.88, "over_the_lowest_form_eV": {"r²SCAN": 1.16}}, {"form": "G", "Ru": {"height_A": -0.99, "neighbours_A": {"O": [2.21], "Rh": [2.57, 2.59, 2.61, 2.61, 2.62, 2.63, 2.66, 2.7]}, "next_atom_beyond_those_A": 3.27, "Voronoi_volume_A3": 14.9, "from_the_nearest_Rh_site_A": 0.11, "Bader_charge_e": 0.46, "moment_muB": 0.84}, "emptiest_Rh_site_before_it_was_emptied": {"height_A": -0.73, "neighbours_A": {"O": [2.08, 2.11]}, "next_atom_beyond_those_A": 2.65, "Voronoi_volume_A3": 13.0}, "nearest_atom_to_that_site_now_A": 1.91, "Ru_to_that_A": 2.75, "over_the_lowest_form_eV": {"r²SCAN": 1.24}}], "lowest_form_over_the_lowest_state_of_Ru_here_eV": {"r²SCAN": 0.28, "PBEsol": 0.0, "RPBE": 0.0}, "main_hops": [{"hop": 1, "between_forms": ["D", "E"], "atoms_that_move_A": [["Ru", 2.66]], "Ru_at_the_top": {"height_A": -0.91, "neighbours_A": {"O": [2.03], "Rh": [2.38, 2.43, 2.51, 2.62]}, "next_atom_beyond_those_A": 2.79, "Voronoi_volume_A3": 15.4, "Bader_charge_e": 0.56, "moment_muB": 1.04}, "top_over_its_two_ends_eV": {"r²SCAN": [1.3, 1.23]}, "top_over_the_lowest_form_eV": {"r²SCAN": 2.29}}, {"hop": 2, "between_forms": ["one that isn't listed", "one that isn't listed"], "atoms_that_move_A": [["Rh", 2.62], ["O", 0.83]], "Rh_at_the_top": {"height_A": -0.85, "neighbours_A": {"Ru": [2.32], "O": [2.52, 2.86], "Rh": [2.55, 2.62, 2.75, 2.86]}, "next_atom_beyond_those_A": 3.08, "Voronoi_volume_A3": 17.3, "Bader_charge_e": 0.28, "moment_muB": 0.67}, "top_over_the_lowest_form_eV": {"r²SCAN": 2.33}}, {"hop": 3, "between_forms": ["one that isn't listed", "one that isn't listed"], "atoms_that_move_A": [["Rh", 2.69]], "Rh_at_the_top": {"height_A": -0.96, "neighbours_A": {"Rh": [2.4, 2.46, 2.65, 2.82], "Ru": [2.53], "O": [2.64, 2.95]}, "next_atom_beyond_those_A": 3.09, "Voronoi_volume_A3": 17.4, "Bader_charge_e": 0.22}, "top_over_the_lowest_form_eV": {"r²SCAN": 2.37}}, {"hop": 4, "between_forms": ["F", "G"], "atoms_that_move_A": [["Rh", 2.6]], "Rh_at_the_top": {"height_A": -0.9, "neighbours_A": {"O": [2.01], "Ru": [2.28]}, "next_atom_beyond_those_A": 2.55, "Voronoi_volume_A3": 16.1, "Bader_charge_e": 0.33, "moment_muB": 0.35}, "top_over_its_two_ends_eV": {"r²SCAN": [1.23, 1.16]}, "top_over_the_lowest_form_eV": {"r²SCAN": 2.4}}], "lowest_route_along_[-101]": {"hops_in_a_repeat": 21, "repeat_A": {"[-101]": 6.72, "[1-21]": 6.98}, "highest_hop": 4, "migration_barrier_eV": {"r²SCAN": 2.4, "PBEsol": 3.05, "RPBE": 2.68}}, "lowest_route_along_[1-21]": {"hops_in_a_repeat": 21, "repeat_A": {"[-101]": 6.72, "[1-21]": 6.98}, "highest_hop": 4, "migration_barrier_eV": {"r²SCAN": 2.4, "PBEsol": 3.05, "RPBE": 2.68}}}, {"defect": "Ru as an interstitial, or on a site beside an interstitial Rh atom", "searched": {"PET-MAD": {"starts": 317, "forms": 156, "paths": 804}, "r²SCAN": {"forms": 12, "paths": 5, "further_tops_looked_at": 13}}, "forms": [{"form": "A", "Ru": {"height_A": -0.97, "neighbours_A": {"O": [1.98]}, "next_atom_beyond_those_A": 2.57, "Voronoi_volume_A3": 12.6, "from_the_nearest_Rh_site_A": 0.07, "Bader_charge_e": 0.53}, "Rh_atom_farthest_off_a_site": {"height_A": 1.02, "neighbours_A": {"O": [1.98, 2.01]}, "next_atom_beyond_those_A": 2.24, "Voronoi_volume_A3": 13.0, "from_the_nearest_Rh_site_A": 2.24}, "Ru_to_that_A": 4.09, "host_atoms_well_off_their_sites": 2, "over_the_lowest_form_eV": {"r²SCAN": 0.0}}, {"form": "B", "Ru": {"height_A": -0.94, "neighbours_A": {"O": [2.06]}, "next_atom_beyond_those_A": 2.63, "Voronoi_volume_A3": 13.0, "from_the_nearest_Rh_site_A": 0.05, "Bader_charge_e": 0.47}, "Rh_atom_farthest_off_a_site": {"height_A": 0.99, "neighbours_A": {"O": [1.98, 2.01]}, "next_atom_beyond_those_A": 2.23, "Voronoi_volume_A3": 12.9, "from_the_nearest_Rh_site_A": 2.23}, "Ru_to_that_A": 2.74, "host_atoms_well_off_their_sites": 2, "over_the_lowest_form_eV": {"r²SCAN": 0.05}}, {"form": "C", "Ru": {"height_A": 0.7, "neighbours_A": {"O": [1.93, 1.95]}, "next_atom_beyond_those_A": 2.3, "Voronoi_volume_A3": 11.7, "from_the_nearest_Rh_site_A": 1.88, "Bader_charge_e": 1.04, "moment_muB": 1.15}, "host_atoms_well_off_their_sites": 3, "over_the_lowest_form_eV": {"r²SCAN": 0.82}}, {"form": "D", "Ru": {"height_A": 0.97, "neighbours_A": {"O": [1.92, 2.04, 2.06, 2.12], "Rh": [2.35]}, "next_atom_beyond_those_A": 2.66, "Voronoi_volume_A3": 11.3, "from_the_nearest_Rh_site_A": 2.22, "Bader_charge_e": 1.08, "moment_muB": 0.44}, "host_atoms_well_off_their_sites": 2, "over_the_lowest_form_eV": {"r²SCAN": 1.26}}], "lowest_form_over_the_lowest_state_of_Ru_here_eV": {"r²SCAN": 0.93, "PBEsol": 1.43, "RPBE": 1.64}, "main_hops": [{"hop": 1, "between_forms": ["one that isn't listed", "one that isn't listed"], "atoms_that_move_A": [["Ru", 2.02], ["O", 0.89]], "Ru_at_the_top": {"height_A": 1.0, "neighbours_A": {"O": [1.98, 2.03, 2.19, 2.47], "Rh": [2.36]}, "next_atom_beyond_those_A": 2.65, "Voronoi_volume_A3": 11.6, "Bader_charge_e": 1.04, "moment_muB": 1.63}, "top_over_the_lowest_form_eV": {"r²SCAN": 1.78}}, {"hop": 2, "between_forms": ["one that isn't listed", "one that isn't listed"], "atoms_that_move_A": [["Ru", 2.28], ["O", 1.27], ["O", 1.0], ["O", 0.88]], "Ru_at_the_top": {"height_A": 0.94, "neighbours_A": {"O": [1.89, 1.98]}, "next_atom_beyond_those_A": 2.26, "Voronoi_volume_A3": 13.3, "Bader_charge_e": 0.92, "moment_muB": 0.98}, "top_over_the_lowest_form_eV": {"r²SCAN": 1.89}}, {"hop": 3, "between_forms": ["D", "C"], "atoms_that_move_A": [["Ru", 2.99], ["O", 1.53], ["O", 1.41]], "Ru_at_the_top": {"height_A": 0.81, "neighbours_A": {"O": [1.87, 1.92]}, "next_atom_beyond_those_A": 2.22, "Voronoi_volume_A3": 13.1, "Bader_charge_e": 0.97, "moment_muB": 1.05}, "top": "A saddle that converged only to 0.08 eV/Å.", "top_over_its_two_ends_eV": {"r²SCAN": [0.75, 1.19]}, "top_over_the_lowest_form_eV": {"r²SCAN": 2.01}}], "lowest_route_along_[-101]": {"hops_in_a_repeat": 9, "repeat_A": {"[-101]": 9.41, "[1-21]": 2.33}, "highest_hop": 3, "migration_barrier_eV": {"r²SCAN": 2.01, "PBEsol": 1.98, "RPBE": 1.6}}, "lowest_route_along_[1-21]": {"hops_in_a_repeat": 9, "repeat_A": {"[-101]": 9.41, "[1-21]": 2.33}, "highest_hop": 3, "migration_barrier_eV": {"r²SCAN": 2.01, "PBEsol": 1.98, "RPBE": 1.6}}}], "result": {"in the perfect crystal": {"carried_in_r²SCAN_by": "Ru in place of Rh, with one Rh vacancy", "activation_energy_eV": {"r²SCAN": 3.91, "PBEsol": 4.44, "RPBE": 3.76}}, "along [-101]": {"carried_in_r²SCAN_by": "Ru in place of Rh, with one Rh vacancy", "activation_energy_eV": {"r²SCAN": 2.68, "PBEsol": 3.05, "RPBE": 2.68}}, "along [1-21]": {"carried_in_r²SCAN_by": "Ru in place of Rh, with one Rh vacancy", "activation_energy_eV": {"r²SCAN": 2.68, "PBEsol": 3.05, "RPBE": 2.68}}, "segregation_energy_eV_negative_if_bound": {"r²SCAN": -0.24, "PBEsol": -0.43, "RPBE": -0.65}, "easiest_top_over_the_lowest_state_in_the_perfect_crystal_eV": {"r²SCAN": 2.44, "PBEsol": 2.62, "RPBE": 2.03}, "easiest_direction_less_the_perfect_crystal_eV": {"r²SCAN": -1.23, "PBEsol": -1.39, "RPBE": -1.08}, "agreement": "The methods agree on the sign. In r²SCAN, PBEsol and RPBE the activation energy is lower along the interface. They span 0.31 eV, or 22% of the largest.", "with_the_segregation_energy_counted": {"about": "That difference plus the segregation energy is the change in the activation energy of the flux of Ru, while it's dilute and in equilibrium with the perfect crystal. A strongly bound one soon fills its sites, and then gains less.", "easiest_direction_less_the_perfect_crystal_eV": {"r²SCAN": -1.47, "PBEsol": -1.81, "RPBE": -1.72}, "agreement": "The methods agree on the sign. In r²SCAN, PBEsol and RPBE that flux has a lower activation energy along the interface. They span 0.34 eV, or 19% of the largest."}, "log10_rates": {"about": "The common logarithm of (kT/h) exp(−E/kT), per second, with that activation energy as E. The prefactor is assumed, and entropies and correlation are left out, so it may be off by a few powers of ten.", "at_100_C": {"easiest direction": {"r²SCAN": -23.3, "PBEsol": -28.3, "RPBE": -23.3, "spread": 5.0}, "perfect crystal": {"r²SCAN": -39.9, "PBEsol": -47.1, "RPBE": -37.9, "spread": 9.2}}, "at_400_C": {"easiest direction": {"r²SCAN": -6.9, "PBEsol": -9.7, "RPBE": -6.9, "spread": 2.8}, "perfect crystal": {"r²SCAN": -16.1, "PBEsol": -20.1, "RPBE": -15.0, "spread": 5.1}}}}, "structures": {"of": "Ru in place of Rh, with one Rh vacancy, at the interface, relaxed in r²SCAN", "cell_A": [[9.4058, 2.3273, 0.0], [-6.7184, 6.982, 0.0], [1.2485, 0.1723, 25.9086]], "interface_at_z_A": 12.95, "symbols": "Si Si Si Si O O O O O O O O Rh Rh Rh Rh Rh Rh Rh Rh Rh Rh Rh Rh Rh O O O O O O O O Si Si Si Si O O O O O O O O Si Si Si Si O O O O O O O O Si Si Si Si O O O O O O O O Si Si Si Si O O O O O O O O Rh Rh Rh Rh Rh Rh Rh Rh Rh Rh Rh Rh Rh Rh Rh Rh Rh Rh Rh Rh Rh Rh Rh Rh Rh Rh Rh Rh Rh Rh Rh Rh Rh Rh Rh Rh Rh Rh Rh Rh Rh Rh Rh Rh Rh Rh Rh Rh Rh Rh Rh Rh Rh Rh Rh Rh Rh Rh Rh Rh Rh Rh Rh Rh Rh Rh Rh Rh Rh Rh Rh Rh Rh Rh Rh Rh Rh Ru", "lowest_form_A": [[6.76, 2.8, 22.11], [3.54, 5.82, 22.06], [2.09, 1.31, 22.21], [-1.37, 5.14, 22.06], [6.55, 1.61, 23.21], [3.37, 4.38, 22.75], [-4.51, 6.91, 23.08], [-1.42, 3.8, 22.94], [-1.53, 6.42, 23.09], [1.36, 2.38, 23.24], [3.61, 6.9, 23.31], [6.4, 4.16, 22.87], [-2.98, 6.44, 24.56], [2.43, 1.87, 24.94], [1.06, 4.14, 24.84], [-0.33, 6.39, 24.82], [5.12, 1.81, 24.82], [3.71, 4.15, 24.73], [2.33, 6.46, 24.86], [1.05, 8.77, 24.84], [6.4, 4.16, 24.82], [5.03, 6.44, 24.83], [3.72, 8.83, 24.82], [-0.25, 1.8, 24.83], [-1.66, 4.07, 24.86], [5.2, 1.06, 13.62], [1.17, 3.94, 13.76], [9.26, 1.75, 13.99], [5.45, 5.92, 13.6], [0.69, 6.48, 13.83], [3.93, 3.23, 13.57], [-4.09, 6.14, 14.1], [8.06, 4.14, 13.99], [1.21, 5.26, 14.75], [4.56, 2.17, 14.67], [-3.66, 4.74, 14.78], [8.96, 3.1, 14.84], [5.69, 2.94, 15.52], [2.68, 5.65, 15.28], [0.91, 1.53, 15.32], [-2.12, 4.85, 15.27], [0.33, 4.98, 16.07], [3.49, 1.52, 15.68], [4.98, 6.51, 16.09], [8.21, 2.62, 16.19], [6.7, 2.56, 16.74], [3.54, 6.03, 16.6], [2.06, 1.41, 16.44], [-1.18, 4.73, 16.58], [-0.41, 8.07, 17.23], [3.59, 4.7, 17.52], [-4.82, 7.01, 17.25], [-1.28, 3.25, 17.23], [-1.51, 5.8, 17.75], [1.98, 2.62, 17.52], [2.99, 7.23, 17.53], [6.57, 3.59, 17.97], [-0.94, 7.15, 18.44], [2.63, 3.78, 18.43], [3.72, 8.45, 18.31], [7.33, 4.92, 18.48], [-2.14, 7.86, 19.27], [1.43, 4.62, 19.11], [9.26, 2.3, 19.04], [6.21, 5.93, 18.99], [0.29, 6.91, 19.46], [3.54, 3.23, 19.63], [4.72, 7.97, 19.47], [-1.05, 2.28, 19.7], [1.06, 5.72, 20.23], [4.37, 2.07, 20.35], [5.68, 6.88, 20.16], [9.11, 3.3, 20.3], [5.81, 2.6, 20.82], [2.36, 6.25, 21.03], [1.17, 1.29, 20.88], [-2.5, 5.3, 20.92], [0.08, 5.13, 21.35], [3.58, 1.6, 21.68], [4.91, 5.99, 21.24], [8.27, 2.7, 21.54], [-2.91, 5.53, 1.06], [2.52, 0.88, 1.05], [1.17, 3.22, 1.12], [-0.21, 5.53, 1.04], [-1.54, 7.85, 1.12], [3.83, 3.21, 1.04], [2.49, 5.53, 1.12], [1.16, 7.88, 1.06], [6.53, 3.22, 1.04], [5.15, 5.54, 1.05], [3.85, 7.87, 1.06], [-0.18, 0.86, 1.11], [-1.55, 3.21, 1.11], [-1.54, 4.74, 3.29], [-2.86, 7.07, 3.3], [2.51, 2.42, 3.26], [1.16, 4.76, 3.28], [-0.19, 7.07, 3.27], [5.2, 2.42, 3.29], [3.85, 4.75, 3.27], [2.5, 7.07, 3.3], [7.88, 2.42, 3.26], [6.54, 4.75, 3.28], [-4.22, 4.76, 3.24], [-5.56, 7.08, 3.27], [-0.18, 2.42, 3.27], [-0.18, 3.99, 5.47], [-1.52, 6.31, 5.48], [3.85, 1.66, 5.48], [2.51, 3.98, 5.47], [1.18, 6.32, 5.48], [6.54, 1.66, 5.48], [5.2, 3.98, 5.47], [3.86, 6.31, 5.48], [2.51, 8.64, 5.48], [7.89, 3.98, 5.48], [-2.87, 3.98, 5.47], [-4.2, 6.31, 5.48], [1.17, 1.65, 5.47], [1.17, 3.22, 7.66], [-0.15, 5.55, 7.66], [-1.51, 7.87, 7.69], [3.86, 3.22, 7.7], [2.53, 5.54, 7.71], [1.18, 7.88, 7.68], [6.56, 3.22, 7.69], [5.22, 5.56, 7.65], [3.87, 7.88, 7.68], [-0.16, 0.9, 7.67], [-1.5, 3.23, 7.68], [-2.84, 5.54, 7.68], [2.52, 0.89, 7.69], [2.54, 2.44, 9.88], [1.21, 4.78, 9.9], [-0.13, 7.09, 9.86], [5.22, 2.46, 9.84], [3.86, 4.77, 9.89], [2.55, 7.1, 9.93], [7.9, 2.43, 9.91], [6.55, 4.76, 9.88], [5.22, 7.11, 9.84], [-5.54, 7.09, 9.9], [-0.17, 2.44, 9.86], [-1.5, 4.77, 9.91], [-2.86, 7.11, 9.9], [3.84, 1.64, 12.01], [2.46, 4.09, 12.14], [-0.17, 8.66, 12.02], [5.24, 4.01, 12.01], [3.9, 6.36, 12.07], [2.52, 8.66, 12.06], [7.91, 4.01, 12.04], [-2.81, 4.0, 11.98], [-4.2, 6.33, 12.12], [1.18, 1.67, 11.99], [-0.16, 4.03, 12.05], [-1.5, 6.3, 12.02], [7.89, -0.61, 11.95]], "top_of_the_easiest_route_A": [[6.76, 2.8, 22.11], [3.54, 5.82, 22.06], [2.09, 1.31, 22.21], [-1.37, 5.14, 22.06], [6.55, 1.61, 23.21], [3.37, 4.38, 22.75], [-4.51, 6.91, 23.08], [-1.42, 3.8, 22.94], [-1.53, 6.42, 23.09], [1.36, 2.38, 23.24], [3.61, 6.9, 23.31], [6.4, 4.16, 22.87], [-2.98, 6.44, 24.56], [2.43, 1.87, 24.94], [1.06, 4.14, 24.84], [-0.33, 6.39, 24.82], [5.12, 1.81, 24.82], [3.71, 4.15, 24.73], [2.33, 6.46, 24.86], [1.05, 8.77, 24.84], [6.4, 4.16, 24.82], [5.03, 6.44, 24.83], [3.72, 8.83, 24.82], [-0.25, 1.8, 24.83], [-1.66, 4.07, 24.86], [5.07, 1.37, 13.69], [1.07, 4.54, 13.63], [9.79, 2.44, 13.76], [5.43, 5.95, 13.65], [0.27, 6.96, 14.5], [3.8, 3.45, 13.53], [-3.7, 6.16, 14.22], [7.94, 4.33, 13.97], [1.08, 5.64, 14.86], [4.39, 2.52, 14.71], [-3.6, 4.66, 14.85], [8.95, 3.39, 14.8], [5.56, 3.14, 15.62], [2.62, 6.0, 15.26], [0.7, 1.9, 15.58], [-2.0, 4.7, 15.36], [0.46, 4.89, 16.18], [3.32, 1.79, 15.67], [5.0, 6.53, 16.15], [8.13, 2.56, 15.93], [6.69, 2.6, 16.66], [3.5, 6.11, 16.6], [1.95, 1.58, 16.53], [-1.03, 4.68, 16.72], [-0.44, 8.11, 17.18], [3.48, 4.71, 17.39], [-4.88, 7.07, 17.16], [-1.2, 3.24, 17.38], [-1.47, 5.84, 17.76], [1.96, 2.59, 17.78], [3.0, 7.28, 17.6], [6.69, 3.56, 17.95], [-0.94, 7.24, 18.43], [2.62, 3.86, 18.48], [3.75, 8.53, 18.3], [7.33, 4.89, 18.56], [-2.17, 7.96, 19.21], [1.44, 4.74, 19.12], [9.28, 2.38, 19.03], [6.17, 5.91, 18.98], [0.26, 7.0, 19.48], [3.62, 3.4, 19.66], [4.79, 8.05, 19.43], [-1.12, 2.29, 19.83], [1.04, 5.82, 20.26], [4.36, 2.14, 20.34], [5.68, 6.91, 20.14], [9.1, 3.31, 20.34], [5.82, 2.61, 20.81], [2.35, 6.31, 21.06], [1.16, 1.3, 20.89], [-2.48, 5.28, 20.89], [0.07, 5.17, 21.35], [3.56, 1.63, 21.64], [4.88, 6.02, 21.21], [8.28, 2.64, 21.56], [-2.92, 5.52, 1.06], [2.51, 0.86, 1.05], [1.16, 3.2, 1.11], [-0.21, 5.51, 1.03], [-1.54, 7.83, 1.12], [3.83, 3.2, 1.04], [2.48, 5.51, 1.11], [1.16, 7.86, 1.05], [6.52, 3.21, 1.04], [5.15, 5.52, 1.05], [3.85, 7.85, 1.06], [-0.19, 0.85, 1.11], [-1.56, 3.2, 1.11], [-1.55, 4.72, 3.28], [-2.88, 7.05, 3.29], [2.5, 2.39, 3.27], [1.15, 4.73, 3.27], [-0.2, 7.04, 3.26], [5.18, 2.39, 3.28], [3.84, 4.72, 3.26], [2.49, 7.04, 3.29], [7.86, 2.39, 3.25], [6.52, 4.72, 3.28], [-4.23, 4.74, 3.25], [-5.57, 7.04, 3.26], [-0.19, 2.39, 3.27], [-0.2, 3.94, 5.45], [-1.53, 6.27, 5.46], [3.84, 1.61, 5.5], [2.5, 3.94, 5.46], [1.16, 6.28, 5.46], [6.53, 1.62, 5.48], [5.18, 3.94, 5.47], [3.84, 6.27, 5.46], [2.5, 8.59, 5.47], [7.87, 3.93, 5.46], [-2.89, 3.94, 5.47], [-4.23, 6.27, 5.49], [1.16, 1.61, 5.47], [1.14, 3.16, 7.65], [-0.18, 5.5, 7.63], [-1.53, 7.82, 7.69], [3.84, 3.17, 7.68], [2.49, 5.48, 7.67], [1.16, 7.82, 7.66], [6.54, 3.16, 7.69], [5.19, 5.5, 7.65], [3.84, 7.81, 7.7], [-0.19, 0.82, 7.65], [-1.52, 3.16, 7.65], [-2.86, 5.5, 7.65], [2.49, 0.84, 7.69], [2.47, 2.39, 9.93], [1.12, 4.69, 9.78], [-0.16, 7.03, 9.86], [5.19, 2.39, 9.85], [3.82, 4.72, 9.88], [2.5, 6.99, 9.97], [7.88, 2.33, 9.92], [6.52, 4.68, 9.84], [5.22, 7.06, 9.83], [-5.56, 7.01, 9.87], [-0.19, 2.36, 9.86], [-1.52, 4.69, 9.84], [-2.86, 7.08, 9.88], [3.76, 1.73, 12.0], [2.15, 5.17, 12.06], [6.54, 1.56, 12.04], [5.19, 3.95, 11.96], [2.53, 8.52, 12.05], [7.87, 3.97, 12.01], [-2.79, 3.94, 11.94], [-4.13, 6.26, 12.08], [1.12, 1.5, 12.02], [-0.14, 3.94, 11.99], [-1.46, 6.22, 11.93], [-1.67, 6.54, 14.37], [4.1, 6.35, 12.04]]}, "notes_on_the_results": {"doubts": ["For Ru as an interstitial, or on a site beside an interstitial Rh atom, at the interface: at its highest point in either direction the two sides have sheared by 0.4 Å, which one defect couldn't do to a wide interface, so that barrier may depend on the cell's width.", "For Ru in place of Rh, with one Rh vacancy, in the perfect crystal: the final single point at its highest point in any direction is magnetic, which lowers it by 0.15 eV in r²SCAN, and it wasn't relaxed in that state."]}, "run_times": ["search for forms and paths on the learned potential PET-MAD, 23 runs (107 to 161 atoms): 3 to 3,655 s each on 8 vCPUs (AMD EPYC, Intel Xeon).", "search for forms and paths on the learned potential PET-MAD, 2 runs (159 to 161 atoms): 7,316 to 10,476 s each on 16 vCPUs (AMD EPYC, Intel Xeon).", "r²SCAN relaxations of forms, paths and saddles in the DFT code, 74 runs (159 to 161 atoms): 257 to 17,763 s each on 16 vCPUs (AMD EPYC, AMD EPYC 9755, Intel Xeon, Intel Xeon 6975P-C, Intel Xeon Platinum 8259CL, Intel Xeon Platinum 8488C).", "r²SCAN single point, with a search for lower electronic states, in the DFT code, 27 runs (107 to 161 atoms): 43 to 112 s each on one H100.", "PBEsol stresses of the perfect crystal, for its lattice, in the DFT code (1 atoms): 6 s on 16 vCPUs (AMD EPYC).", "PBEsol single point, with a search for lower electronic states, in the DFT code, 14 runs (107 to 161 atoms): 22 to 39 s each on one H100.", "RPBE stresses of the perfect crystal, for its lattice, in the DFT code (1 atoms): 5 s on 16 vCPUs (AMD EPYC).", "RPBE single point, with a search for lower electronic states, in the DFT code, 13 runs (107 to 161 atoms): 24 to 35 s each on one H100.", "RPBE single point, with a search for lower electronic states, in the DFT code (160 atoms): 27 s on one H200.", "r²SCAN relaxations of forms, paths and saddles in the DFT code, 6 runs (107 to 108 atoms): 229 to 764 s each on 8 vCPUs (AMD EPYC, Intel Xeon).", "r²SCAN single point, with a search for lower electronic states, in the DFT code (108 atoms): 37 s on one H200."]}